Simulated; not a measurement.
{"material": "P2₁2₁2₁ KAs(001) on F-43m BeTe(110)", "family": "junctions of semiconductors and insulators", "design": {"substrate": "BeTe", "film": "KAs", "fit": 1}, "method": "One abrupt interface between two stoichiometric slabs in vacuum, at 0 K, with the film strained to the substrate. Indices are on the axes of each space group's standard setting. Each crystal was relaxed beforehand in r²SCAN+rVV10 in VASP. The learned potential PET-MAD ranked its faces and endings, and with D3 chose the arrangement, and but for magnetic metals and some other magnets set the film's thinning and inner displacements and each slab's far face, which DFT holds as they are. r²SCAN+rVV10 in our DFT code (PAW, 480 eV, dipole correction) relaxed up to 6 Å on each side of the interface, and the same atoms of each slab alone, for up to three pairs of endings. The values are those of the pair with the highest work of separation less the cost of its two cuts, which is the potential's less what the bare slabs gain in DFT. Band edges are those of the unstrained bulk crystals in HSE06, plus any spin–orbit shift from r²SCAN in VASP, lined up by the atoms' potentials in each slab's middle, and followed to the interface along any field there.", "check_against_measurements": {"summary": "The valence offsets were compared with published measurements on 103 pairs, whatever face was measured, and the conduction offsets on 40, many of them derived from measured gaps. They were 0.91 and 0.93 eV off (root mean square). Half of the valence offsets were within 0.38 eV, but 19 missed by over 1 eV, and the worst by 3.9 eV. Sorted afterwards, those with a face that is said to be made neutral by a partly filled plane, or with a warning of a field, did no better than predicting no change, and those with a gap of over 6 eV were about 1.2 eV off. The work and the dipole are unchecked. About a fifth of the library was added after this comparison: most of its magnets, ordered alloys and semimetals, every crystal of over 24 atoms, and those with Pr, Nd or a noble gas.", "properties": {"valence offset": {"bar": "missed, with a mean error in a change of 0.92 eV, against a bar of 0.35 and 1.76 for predicting no change", "least_change_taken_as_resolved": "0.95 eV"}, "conduction offset": {"bar": "missed, with a mean error in a change of 0.70 eV, against a bar of 0.35 and 1.42 for predicting no change", "least_change_taken_as_resolved": "0.95 eV"}}}, "known_limit": "Our DFT code often warns that a k-mesh, which is shifted off Γ, lacks the crystal's symmetry. For 107 bulk crystals with that warning, the HSE06 gaps were within 0.1 eV of VASP's. Its effect on the slabs is untested.", "warnings": ["Nothing tests how far the two crystals would react in time, or whether this interface could be grown. Other faces, endings or oxygen contents can give very different values."], "caution": "Some of these results are doubtful; see the notes after them.", "substrate": {"formula": "BeTe", "space_group": "F-43m", "lattice_lengths_A": [5.645, 5.645, 5.645], "face": "(110)", "cells_in_the_ending": 1, "outer_planes_before_relaxing": "BeTe, BeTe at 2.0 Å", "on_the_relaxed_bare_face": "each element's outermost atom lies at a depth of 0.0 Å for Te and 0.6 Å for Be", "hse06_gap_eV": 2.38, "r2scan_rvv10_gap_without_spin_orbit_coupling_eV": 2.3, "spin_orbit_coupling_included": true, "bare_ionisation_energy_eV": 5.42, "bare_electron_affinity_eV": 3.03}, "film": {"formula": "KAs", "space_group": "P2_12_12_1", "lattice_lengths_A": [6.401, 6.633, 11.551], "face": "(001)", "cells_in_the_ending": 1, "outer_planes_before_relaxing": "K, As at 1.2 Å, K at 1.5 Å, As at 2.1 Å", "on_the_relaxed_bare_face": "each element's outermost atom lies at a depth of 0.0 Å for K and 1.0 Å for As", "note": "The lattice lengths are the unstrained crystal's, and the bare levels the strained film's.", "hse06_gap_eV": 1.35, "r2scan_rvv10_gap_without_spin_orbit_coupling_eV": 1.0, "spin_orbit_coupling_included": true, "bare_ionisation_energy_eV": 2.23, "bare_electron_affinity_eV": 0.89}, "fit": "3 cells of KAs(001) on 6 of BeTe(110), with [010] along [1-1-2], in 135.2 Å² and 216 atoms; the film is strained by +4.2% and +1.8% in the plane and −1.8% along its normal", "values": {"valence_offset_eV": 1.76, "conduction_offset_eV": 0.72, "work_of_separation_J_per_m2": 0.19, "shortest_distance_across_A": 3.36, "interface_dipole_eV": -1.42, "alignment": "staggered (type II), with the lower conduction edge in BeTe and the higher valence edge in KAs"}, "standard_errors": {}, "definitions": {"valence_offset_eV": "The film's valence edge less the substrate's.", "conduction_offset_eV": "The film's conduction edge less the substrate's.", "work_of_separation_J_per_m2": "The energy to part the interface into two relaxed slabs, with the film still strained.", "shortest_distance_across_A": "The shortest distance between an atom of the substrate and one of the film.", "interface_dipole_eV": "How far joining raises the film's levels against the substrate's, from where a common vacuum level puts them."}, "search": ["the learned potential PET-MAD, with D3's dispersion, relaxed 32 placings, and has a work of separation of 0.44 J/m² for this one", "BeTe ends, before relaxing and in one cell of its face, in BeTe, BeTe at 2.0 Å", "KAs ends, before relaxing and in one cell of its face, in K, As at 1.2 Å, K at 1.5 Å, As at 2.1 Å", "KAs is chiral, and the search may have laid it in either hand"], "other_endings": [], "bonding": "shortest distance across 3.36 Å (K–Te, the film's atom first); contacts within 1.17 times their covalent radii and 0.7 Å of both atoms' shortest: K–Te 3.7 per nm² at 3.36–3.83 Å", "structure": {"cell_A": [[3.992, 5.645, 0.0], [-15.966, 11.29, 0.0], [0.0, 0.0, 56.0]], "symbols": "Be Te Be Te Be Te Be Te Be Te Be Te Be Te Be Te Be Te Be Te Be Te Be Te Be Te Be Te Be Te Be Te Be Te Be Te Be Te Be Te Be Te Be Te Be Te Be Te Be Te Be Te Be Te Be Te Be Te Be Te Be Te Be Te Be Te Be Te Be Te Be Te Be Te Be Te Be Te Be Te Be Te Be Te Be Te Be Te Be Te Be Te Be Te Be Te Be Te Be Te Be Te Be Te Be Te Be Te Be Te Be Te Be Te Be Te Be Te Be Te K As K As As K As K K As K As As K As K K As K As As K As K K As K As As K As K K As K As As K As K K As K As As K As K K As K As As K As K K As K As As K As K K As K As As K As K K As K As As K As K K As K As As K As K K As K As As K As K", "substrate_atoms": 120, "positions_from_the_learned_potential_A": [[-9.97, 13.7, 7.48], [-11.97, 12.59, 6.84], [-11.97, 11.3, 8.92], [-13.97, 9.88, 9.0], [-9.98, 14.1, 10.99], [-11.97, 12.69, 10.97], [-11.97, 11.29, 12.96], [-13.97, 9.88, 12.96], [-9.98, 14.11, 14.96], [-11.97, 12.7, 14.96], [-11.97, 11.29, 16.95], [-13.97, 9.88, 16.95], [-9.98, 14.11, 18.95], [-11.97, 12.7, 18.95], [-11.98, 11.28, 20.91], [-9.98, 15.51, 20.97], [-10.0, 14.12, 22.98], [-11.99, 12.7, 22.95], [-12.01, 10.84, 24.38], [-10.0, 15.42, 25.12], [-5.98, 8.06, 7.48], [-7.98, 6.95, 6.84], [-7.98, 5.66, 8.92], [-5.98, 9.88, 9.0], [-5.99, 8.46, 10.99], [-7.98, 7.04, 10.97], [-7.98, 5.64, 12.96], [-5.99, 9.88, 12.96], [-5.99, 8.47, 14.96], [-7.98, 7.06, 14.96], [-7.98, 5.64, 16.95], [-5.99, 9.88, 16.95], [-5.99, 8.47, 18.95], [-7.98, 7.06, 18.95], [-7.99, 5.65, 20.9], [-5.99, 9.89, 20.95], [-5.99, 8.53, 22.96], [-7.98, 7.1, 22.91], [-4.01, 10.96, 24.41], [-5.99, 9.85, 25.07], [-9.97, 8.06, 7.48], [-7.98, 12.59, 6.84], [-7.98, 11.3, 8.92], [-9.98, 9.88, 9.0], [-9.98, 8.46, 10.99], [-7.98, 12.69, 10.97], [-7.98, 11.29, 12.96], [-9.98, 9.88, 12.96], [-9.98, 8.47, 14.96], [-7.98, 12.7, 14.96], [-7.98, 11.29, 16.95], [-9.98, 9.88, 16.95], [-9.98, 8.47, 18.95], [-7.98, 12.7, 18.95], [-7.99, 11.28, 20.9], [-9.99, 9.87, 20.95], [-10.0, 8.45, 22.92], [-8.01, 12.7, 22.93], [-8.01, 10.87, 24.39], [-10.01, 9.73, 25.05], [-1.99, 8.06, 7.48], [-3.99, 6.95, 6.84], [-3.99, 5.66, 8.92], [-5.98, 4.24, 9.0], [-1.99, 8.46, 10.99], [-3.99, 7.04, 10.97], [-3.99, 5.64, 12.96], [-5.99, 4.23, 12.96], [-2.0, 8.47, 14.96], [-3.99, 7.06, 14.96], [-3.99, 5.64, 16.95], [-5.99, 4.23, 16.95], [-2.0, 8.47, 18.95], [-3.99, 7.06, 18.95], [-3.99, 5.65, 20.91], [-6.0, 4.25, 20.96], [-1.99, 8.51, 22.96], [-3.99, 7.1, 22.94], [-3.98, 5.24, 24.37], [-2.01, 9.85, 25.11], [-13.97, 13.7, 7.48], [0.01, 1.3, 6.84], [0.0, 0.01, 8.92], [2.0, 4.24, 9.0], [-13.97, 14.1, 10.99], [0.0, 1.4, 10.97], [0.0, 0.0, 12.96], [2.0, 4.23, 12.96], [2.0, 2.82, 14.96], [0.0, 1.41, 14.96], [-15.97, 11.29, 16.95], [2.0, 4.23, 16.95], [2.0, 2.82, 18.95], [-0.0, 1.41, 18.95], [-15.96, 11.29, 20.9], [2.0, 4.24, 20.96], [-13.95, 14.13, 22.95], [0.02, 1.45, 22.91], [-11.93, 16.57, 24.37], [2.02, 4.25, 25.02], [-1.99, 2.41, 7.48], [0.01, 6.95, 6.84], [0.0, 5.66, 8.92], [-1.99, 4.24, 9.0], [-1.99, 2.81, 10.99], [0.0, 7.04, 10.97], [-0.0, 5.64, 12.96], [-2.0, 4.23, 12.96], [-2.0, 2.82, 14.96], [0.0, 7.06, 14.96], [0.0, 5.64, 16.95], [-2.0, 4.23, 16.95], [-2.0, 2.82, 18.95], [0.0, 7.06, 18.95], [-0.0, 5.65, 20.9], [-1.99, 4.24, 20.94], [-1.98, 2.86, 22.93], [0.0, 7.12, 22.89], [-0.01, 5.32, 24.36], [-1.99, 4.17, 25.0], [-4.64, 11.48, 49.16], [-2.19, 9.41, 48.09], [-7.9, 9.95, 47.59], [-4.5, 8.97, 47.18], [-9.66, 7.27, 46.44], [-6.26, 6.33, 45.94], [-5.35, 10.62, 45.5], [-2.82, 8.58, 44.37], [-8.34, 8.24, 43.56], [-5.54, 6.52, 42.42], [-5.29, 9.91, 42.06], [-3.28, 7.02, 41.49], [-7.4, 6.84, 40.77], [-5.48, 4.0, 40.21], [-7.69, 9.14, 39.84], [-4.93, 7.43, 38.7], [-4.72, 11.51, 37.89], [-2.2, 9.49, 36.75], [-7.77, 9.85, 36.38], [-4.44, 8.97, 35.82], [-9.65, 7.27, 35.09], [-6.25, 6.35, 34.53], [-5.38, 10.62, 34.17], [-2.81, 8.57, 33.02], [-8.38, 8.29, 32.13], [-5.6, 6.53, 31.16], [-5.22, 9.95, 30.59], [-3.35, 7.0, 30.21], [-7.34, 6.9, 29.4], [-1.5, 9.52, 28.75], [-7.65, 9.19, 28.58], [-4.91, 7.33, 27.18], [-9.96, 15.24, 49.16], [-7.51, 13.17, 48.09], [-13.22, 13.71, 47.59], [-9.82, 12.74, 47.18], [-14.98, 11.03, 46.44], [-11.58, 10.09, 45.94], [-10.67, 14.39, 45.5], [-8.14, 12.34, 44.37], [-13.67, 12.01, 43.56], [-10.86, 10.29, 42.42], [-10.61, 13.67, 42.06], [-8.6, 10.79, 41.49], [-12.72, 10.61, 40.77], [-10.8, 7.77, 40.21], [-13.01, 12.9, 39.84], [-10.25, 11.19, 38.7], [-10.04, 15.28, 37.89], [-7.52, 13.26, 36.75], [-13.1, 13.61, 36.38], [-9.76, 12.74, 35.82], [-14.98, 11.04, 35.09], [-11.58, 10.12, 34.53], [-10.7, 14.38, 34.17], [-8.13, 12.33, 33.02], [-13.81, 11.8, 32.1], [-10.91, 10.24, 31.05], [-10.74, 13.59, 30.75], [-8.66, 10.84, 30.1], [-12.7, 10.48, 29.35], [-10.58, 7.92, 28.41], [-13.25, 12.8, 28.61], [-10.35, 12.16, 27.38], [0.69, 7.71, 49.16], [3.13, 5.65, 48.09], [-2.58, 6.19, 47.59], [0.83, 5.21, 47.18], [-4.34, 3.51, 46.44], [-0.94, 2.56, 45.94], [-0.03, 6.86, 45.5], [2.51, 4.82, 44.37], [-3.02, 4.48, 43.56], [-0.22, 2.76, 42.42], [0.03, 6.15, 42.06], [2.04, 3.26, 41.49], [-2.08, 3.08, 40.77], [-0.16, 0.24, 40.21], [-2.36, 5.37, 39.84], [0.4, 3.67, 38.7], [0.6, 7.75, 37.89], [3.13, 5.73, 36.75], [-2.45, 6.09, 36.38], [0.88, 5.21, 35.82], [-4.33, 3.51, 35.09], [-0.93, 2.59, 34.53], [-0.06, 6.86, 34.17], [2.51, 4.81, 33.02], [-3.08, 4.51, 32.25], [-0.41, 2.59, 31.16], [-0.0, 6.0, 30.6], [1.86, 3.11, 30.28], [-2.29, 2.98, 29.57], [-12.08, 16.49, 28.39], [-2.54, 5.26, 28.66], [0.08, 3.24, 27.54]], "relaxed_positions_A": [[-9.97, 13.7, 7.48], [-11.97, 12.59, 6.84], [-11.97, 11.3, 8.92], [-13.97, 9.88, 9.0], [-9.98, 14.1, 10.99], [-11.97, 12.69, 10.97], [-11.97, 11.29, 12.96], [-13.97, 9.88, 12.96], [-9.98, 14.11, 14.96], [-11.97, 12.7, 14.96], [-11.97, 11.29, 16.95], [-13.97, 9.88, 16.95], [-9.98, 14.11, 18.95], [-11.97, 12.7, 18.95], [-11.98, 11.28, 20.93], [-9.98, 15.5, 20.96], [-9.99, 14.13, 23.01], [-11.97, 12.69, 22.93], [-11.98, 10.84, 24.42], [-9.97, 15.4, 25.11], [-5.98, 8.06, 7.48], [-7.98, 6.95, 6.84], [-7.98, 5.66, 8.92], [-5.98, 9.88, 9.0], [-5.99, 8.46, 10.99], [-7.98, 7.04, 10.97], [-7.98, 5.64, 12.96], [-5.99, 9.88, 12.96], [-5.99, 8.47, 14.96], [-7.98, 7.06, 14.96], [-7.98, 5.64, 16.95], [-5.99, 9.88, 16.95], [-5.99, 8.47, 18.95], [-7.98, 7.06, 18.95], [-7.98, 5.65, 20.93], [-5.98, 9.88, 20.94], [-5.97, 8.51, 22.98], [-7.97, 7.08, 22.91], [-3.98, 10.94, 24.45], [-5.97, 9.82, 25.06], [-9.97, 8.06, 7.48], [-7.98, 12.59, 6.84], [-7.98, 11.3, 8.92], [-9.98, 9.88, 9.0], [-9.98, 8.46, 10.99], [-7.98, 12.69, 10.97], [-7.98, 11.29, 12.96], [-9.98, 9.88, 12.96], [-9.98, 8.47, 14.96], [-7.98, 12.7, 14.96], [-7.98, 11.29, 16.95], [-9.98, 9.88, 16.95], [-9.98, 8.47, 18.95], [-7.98, 12.7, 18.95], [-7.99, 11.27, 20.92], [-9.98, 9.86, 20.95], [-9.99, 8.46, 22.96], [-8.0, 12.69, 22.92], [-8.0, 10.85, 24.43], [-9.99, 9.71, 25.05], [-1.99, 8.06, 7.48], [-3.99, 6.95, 6.84], [-3.99, 5.66, 8.92], [-5.98, 4.24, 9.0], [-1.99, 8.46, 10.99], [-3.99, 7.04, 10.97], [-3.99, 5.64, 12.96], [-5.99, 4.23, 12.96], [-2.0, 8.47, 14.96], [-3.99, 7.06, 14.96], [-3.99, 5.64, 16.95], [-5.99, 4.23, 16.95], [-2.0, 8.47, 18.95], [-3.99, 7.06, 18.95], [-3.99, 5.64, 20.93], [-5.99, 4.23, 20.96], [-1.99, 8.49, 23.0], [-3.99, 7.07, 22.94], [-3.97, 5.24, 24.46], [-1.99, 9.8, 25.1], [-13.97, 13.7, 7.48], [0.01, 1.3, 6.84], [0.0, 0.01, 8.92], [2.0, 4.24, 9.0], [-13.97, 14.1, 10.99], [0.0, 1.4, 10.97], [0.0, 0.0, 12.96], [2.0, 4.23, 12.96], [2.0, 2.82, 14.96], [0.0, 1.41, 14.96], [-15.97, 11.29, 16.95], [2.0, 4.23, 16.95], [2.0, 2.82, 18.95], [0.0, 1.41, 18.95], [-15.95, 11.28, 20.92], [2.0, 4.23, 20.94], [-13.95, 14.12, 22.96], [0.03, 1.43, 22.9], [-11.91, 16.56, 24.41], [2.04, 4.2, 24.99], [-1.99, 2.41, 7.48], [0.01, 6.95, 6.84], [0.0, 5.66, 8.92], [-1.99, 4.24, 9.0], [-1.99, 2.81, 10.99], [0.0, 7.04, 10.97], [0.0, 5.64, 12.96], [-2.0, 4.23, 12.96], [-2.0, 2.82, 14.96], [0.0, 7.06, 14.96], [0.0, 5.64, 16.95], [-2.0, 4.23, 16.95], [-2.0, 2.82, 18.95], [0.0, 7.06, 18.95], [0.0, 5.65, 20.92], [-1.99, 4.23, 20.93], [-1.97, 2.85, 22.95], [0.01, 7.1, 22.9], [0.01, 5.28, 24.39], [-1.97, 4.13, 25.01], [-4.65, 11.48, 49.19], [-2.2, 9.42, 48.12], [-7.91, 9.96, 47.62], [-4.51, 8.98, 47.21], [-9.67, 7.28, 46.47], [-6.27, 6.33, 45.97], [-5.36, 10.63, 45.53], [-2.83, 8.59, 44.4], [-8.35, 8.25, 43.59], [-5.55, 6.53, 42.45], [-5.3, 9.92, 42.09], [-3.29, 7.03, 41.52], [-7.41, 6.85, 40.8], [-5.49, 4.01, 40.24], [-7.7, 9.14, 39.87], [-4.94, 7.44, 38.73], [-4.73, 11.52, 37.92], [-2.21, 9.5, 36.78], [-7.78, 9.86, 36.41], [-4.45, 8.98, 35.85], [-9.66, 7.28, 35.13], [-6.26, 6.36, 34.56], [-5.39, 10.63, 34.2], [-2.82, 8.58, 33.05], [-8.38, 8.26, 32.19], [-5.63, 6.51, 31.11], [-5.28, 9.94, 30.69], [-3.36, 6.98, 30.21], [-7.42, 6.87, 29.38], [-1.5, 9.52, 28.89], [-7.69, 9.21, 28.55], [-4.96, 7.43, 27.41], [-9.97, 15.25, 49.19], [-7.52, 13.18, 48.12], [-13.23, 13.72, 47.62], [-9.83, 12.74, 47.21], [-14.99, 11.04, 46.47], [-11.59, 10.1, 45.97], [-10.68, 14.39, 45.53], [-8.15, 12.35, 44.4], [-13.68, 12.01, 43.59], [-10.87, 10.29, 42.45], [-10.62, 13.68, 42.09], [-8.61, 10.79, 41.52], [-12.73, 10.61, 40.8], [-10.81, 7.77, 40.24], [-13.02, 12.91, 39.87], [-10.26, 11.2, 38.73], [-10.05, 15.28, 37.92], [-7.53, 13.26, 36.78], [-13.11, 13.62, 36.41], [-9.77, 12.74, 35.85], [-14.99, 11.04, 35.13], [-11.59, 10.12, 34.56], [-10.71, 14.39, 34.2], [-8.14, 12.34, 33.05], [-13.78, 11.81, 32.17], [-10.93, 10.25, 31.05], [-10.74, 13.62, 30.84], [-8.64, 10.83, 30.17], [-12.74, 10.49, 29.34], [-10.62, 7.81, 28.71], [-13.24, 12.83, 28.59], [-10.31, 11.98, 27.6], [0.68, 7.72, 49.19], [3.12, 5.65, 48.12], [-2.59, 6.19, 47.62], [0.82, 5.22, 47.21], [-4.35, 3.51, 46.47], [-0.94, 2.57, 45.97], [-0.04, 6.87, 45.53], [2.5, 4.82, 44.4], [-3.03, 4.49, 43.59], [-0.23, 2.77, 42.45], [0.02, 6.15, 42.09], [2.03, 3.27, 41.52], [-2.09, 3.09, 40.8], [-0.17, 0.25, 40.24], [-2.37, 5.38, 39.87], [0.39, 3.67, 38.73], [0.59, 7.76, 37.92], [3.12, 5.74, 36.78], [-2.46, 6.09, 36.41], [0.87, 5.22, 35.85], [-4.34, 3.52, 35.13], [-0.94, 2.6, 34.56], [-0.06, 6.86, 34.2], [2.5, 4.81, 33.05], [-3.09, 4.46, 32.25], [-0.44, 2.57, 31.13], [-0.06, 6.02, 30.72], [1.85, 3.11, 30.3], [-2.31, 2.94, 29.5], [-12.12, 16.72, 28.78], [-2.53, 5.28, 28.59], [0.14, 3.41, 27.65]], "largest_force_eV_per_A": 0.064}, "notes_on_the_results": {"warnings": ["The joined cell has next to no gap in r²SCAN, so the offsets depend on how the states there are filled."]}, "run_times": ["structure search with the learned potential PET-MAD and D3 (216 atoms): 258 s on 16 vCPUs (Intel Xeon).", "r²SCAN+rVV10 potentials and edges of a bulk crystal in our DFT code, 2 runs (2 to 16 atoms): 4 to 16 s each on 16 vCPUs (AMD EPYC, Intel Xeon).", "HSE06 band edges of a bulk crystal in our DFT code, 2 runs (2 to 16 atoms): 6 to 13 s each on 16 vCPUs (AMD EPYC, Intel Xeon).", "r²SCAN+rVV10 relaxation of a slab in our DFT code, 3 runs (96 to 216 atoms): 56 to 1,118 s each on 16 vCPUs (AMD EPYC).", "r²SCAN+rVV10 single point of a slab in our DFT code, 3 runs (96 to 216 atoms): 96 to 634 s each on 16 vCPUs (AMD EPYC)."]}